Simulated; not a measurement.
{"film": "amorphous In₂O₃", "defect": "one added F", "series": "Added F atoms in amorphous In₂O₃, from site to site", "method": "Plane-wave PAW DFT in our DFT code, at the one k-point (¼, ¼, ¼) and at the film's own fixed lattice. r²SCAN found the structures, with the middle of a smooth cutoff at 330 eV in the searches and then at 540 eV. HSE06, DD-PBE0 and HISS are single points at those structures, at 510 eV. DD-PBE0 has 1/ε∞ = 0.243 of exact exchange, by the film's calculated ε∞, and HISS is a double range-separated hybrid. An even number of electrons was relaxed without spin, and then tested for a lower magnetic state in r²SCAN, but not in the hybrids. \"HSE06, relaxed\" is no single point, but has each structure converged again in HSE06. At each charge DFT relaxed starting structures about the site. Where a first round of those gave a form of the wanted sort, with an even number of electrons, a learned potential proposed more. The lowest form of that sort was taken, which needn't be the lowest in the cell. Where hops were searched, it then settled, step by step, into any lower minimum that it reaches with its charge kept, either over less than 0.2 eV or, if that minimum is no hop away, by a way no higher than its lowest hop. The film wasn't annealed about it. Only the ion F⁻ was searched, between the film's atoms or in the place of an O that it pushes out. The first starts lay within about 3.5 Å of the chosen O, and were followed wherever they relaxed to. A hop moves the defect by over 1.5 Å, or changes which anions are bonded to each other. It keeps its charge all the way, and in r²SCAN has a barrier back of at least 0.15 eV. Ways on which the charge leaves for a band weren't aimed at, and don't count. A move of under 2.5 Å counts only if the ion both loses a metal and gains one. Changing places with an O was hardly searched. A hop may only cross the void that it's in, and leaving that can take several times as much, so the lowest doesn't show how mobile it is. A hop's barrier is r²SCAN's highest saddle over the start, with no zero-point energy or correction for images. Where it has several, those within 0.1 eV of that one were tested too, and some lower ones, as where its prefactor is large. Its rate adds the waiting time over any of them that lengthens the wait by a quarter or more in some method. An untested one may still be the slowest. A rate is along that one way, and counts no time in any minimum but the start. A hop's end may fall further. A single hop may be undone, so these aren't the activation energies of diffusion. Climbing-image nudged elastic bands (NEBs) ran towards the likeliest neighbouring minima. A saddle was sought at each hump, and any that converged was relaxed down both sides, until saddles, or NEBs with no hump, joined the two ends, or a few rounds had run. The lowest hops found are given, with each sort of end in turn. Rates are from harmonic transition-state theory with quantum modes and no thermal expansion, times Skodje and Truhlar's tunnelling factor for a parabolic barrier. A prefactor is one saddle's rate divided by exp(−barrier/kT), so it includes the zero-point energy, which the barrier leaves out. Every method's rate has r²SCAN's prefactor, in which any other mode within 15 cm⁻¹ of zero counts as 15. The modes are the whole cell's, at the lower cutoff. Structures and charges are r²SCAN's. A way that was still unjoined after a few rounds of NEBs was dropped, unless those put it under every joined hop, in which case more were run. In, Ga and Zn count as bonded to O, F or N within 2.65, 2.35 and 2.5 Å, and to Cl within 0.35 more. Two anions are bonded within 2.1 Å, or 2.3 with Cl. A metal's count of O leaves out an added O₂. Its bond to O is broken or made if it passes that length by 0.15 Å on both sides.", "film's_making": "The film is modelled by 7 cubic, periodic and stoichiometric cells of 180 atoms, with no surface and no hydrogen of their own. A learned potential cooled each from a melt, at 30 K/ps from 1,900 to 700 K, at no pressure. Most compositions were cooled more slowly, but those like this one then tend to crystallise. 5 more of this film's cells were dropped for beginning to crystallise. r²SCAN relaxed the cells to zero pressure, though a cube keeps a shear stress of about 1 GPa, and aged them: it put a vacancy (neutral, and +2) or a proton at each O, or a hydride beside each metal atom, relaxed, undid that and relaxed again, and kept any form that was over 0.04 eV lower with no O–O or metal–metal bond. A wider search can still find lower ones. A sputtered or ALD film isn't made so, and its structure may differ.", "known_errors": "At 14 sites of seven such defects in two compositions, r²SCAN's search was repeated with about twice the starts and paths. Two, of F and Cl in an O's place, found lower starts and hadn't ended. Of the others' 14 lowest barriers, eight stayed within 0.05 eV, and six fell, by 3 to 23%, so a lower hop is often missed. Converged again in cells four times as large, in r²SCAN at the lower cutoff, 13 barriers moved by 0.06 eV (root mean square; 4% of their mean), and one of them by about 20%. Another, which moves 26 atoms, didn't converge there. At the same structures, 94 r²SCAN barriers, none of them O₂'s, differed in VASP by 0.05 eV (root mean square; 4% of their mean), and the oxide ion's by 9%. Against the RPA at the same structures, 131 barriers of F, Cl, N₂ and the oxide ion differed by 8% in r²SCAN, 4% in HSE06, 5% in DD-PBE0 and 14% in HISS (root mean squares, over their mean of 1.3 eV). These defects' prefactors weren't tested, and nor was the harmonic approximation.", "lab_check": "We know of no measured barrier or rate that is surely this defect's, so these values are unchecked.", "cell": {"atoms": "In72 O108", "side_Å": 13.44, "film's_density_g/cm³": 6.77}, "site": "cell 4, site 148, an O that was chosen at random, apart from its cell's others", "charges": [{"charge": "−1", "start": {"it_is": "a fluoride ion", "its_anions": [{"atom": "F", "its_metals_(and_how_many_O_each_has)": "In at 2.15 Å (4 O), In at 2.17 Å (6 O)", "Bader_charge_e": -0.8}]}, "search": "21 relaxations at neighbouring places, 29 NEBs and 34 saddles, some of which may be the same", "hops": [{"hop": "F moves to another place", "its_move_Å": 3.91, "its_metals": {"kept": "none", "lost": "In2", "gained": "In3"}, "saddles_on_the_way": 2, "film's_change": {"furthest_move": "F by 3.91 Å", "move_over_0.5_Å": "1 F, 3 O and 2 In", "bonds_broken": "5 In–O", "bonds_made": "6 In–O"}, "saddle": {"its_unstable_mode_moves_most": "F", "its_anions": [{"atom": "F", "its_metals_(and_how_many_O_each_has)": "In at 2.23 Å (5 O), In at 2.42 Å (6 O), In at 2.57 Å (6 O)", "Bader_charge_e": -0.81}], "atoms_within_3.5_Å_of_the_moving_F_xyz": "F 0.00 0.00 0.00; In -2.10 0.12 0.73; In 1.55 -0.16 -1.86; O 1.84 -1.63 -0.30; O 0.06 1.57 -1.97; O -1.14 2.09 0.95; In -0.47 -2.48 -0.47; O -1.41 -1.74 1.36; In 0.83 1.99 1.62; O -0.27 -1.30 -2.39; O 0.91 0.13 2.63; O -2.55 0.93 -1.27; In -1.34 0.36 -3.02; In 2.70 -1.18 1.62; In -1.61 2.81 -1.13", "imaginary_wavenumber_cm⁻¹": 107}, "end": {"it_is": "a fluoride ion", "its_anions": [{"atom": "F", "its_metals_(and_how_many_O_each_has)": "In at 2.18 Å (5 O), In at 2.27 Å (5 O), In at 2.34 Å (5 O)", "Bader_charge_e": -0.81}]}, "end_over_the_start_eV": {"r²SCAN": 0.04, "HSE06": 0.02, "DD-PBE0": 0.02, "HISS": 0.01, "HSE06, relaxed": 0.05}, "barrier_eV": {"r²SCAN": 0.94, "HSE06": 1.05, "DD-PBE0": 1.05, "HISS": 1.22, "HSE06, relaxed": 1.09}, "barrier's_range_across_methods": {"eV": 0.28, "percent_of_their_mean": 26}, "zero-point_change_eV": -0.03, "rates": {"100 °C": {"prefactor_THz": 12.0, "log10_of_the_rate_per_second": {"r²SCAN": 0.4, "HSE06": -1.1, "DD-PBE0": -1.1, "HISS": -3.4, "HSE06, relaxed": -1.6}, "range_in_decades": 3.7}, "250 °C": {"prefactor_THz": 11.0, "log10_of_the_rate_per_second": {"r²SCAN": 4.0, "HSE06": 2.9, "DD-PBE0": 2.9, "HISS": 1.3, "HSE06, relaxed": 2.6}, "range_in_decades": 2.7}, "400 °C": {"prefactor_THz": 10.0, "log10_of_the_rate_per_second": {"r²SCAN": 6.0, "HSE06": 5.1, "DD-PBE0": 5.2, "HISS": 3.9, "HSE06, relaxed": 4.9}, "range_in_decades": 2.1}}}, {"hop": "F moves to another place", "its_move_Å": 2.59, "its_metals": {"kept": "In", "lost": "In", "gained": "In2"}, "saddles_on_the_way": 1, "film's_change": {"furthest_move": "F by 2.59 Å", "move_over_0.5_Å": "1 F and 1 O", "bonds_broken": "1 In–O", "bonds_made": "2 In–O"}, "saddle": {"its_unstable_mode_moves_most": "F", "its_anions": [{"atom": "F", "its_metals_(and_how_many_O_each_has)": "In at 2.24 Å (5 O), In at 2.37 Å (6 O), In at 2.57 Å (6 O)", "Bader_charge_e": -0.81}], "atoms_within_3.5_Å_of_the_moving_F_xyz": "F 0.00 0.00 0.00; In -2.11 0.15 0.75; In 1.48 -0.14 -1.84; O 1.78 -1.64 -0.30; O 0.01 1.59 -1.95; O -1.07 2.05 1.03; In -0.52 -2.47 -0.46; O -1.47 -1.74 1.34; O -0.35 -1.27 -2.37; In 0.96 1.93 1.66; O 0.85 0.06 2.66; O -2.56 0.95 -1.26; In 2.61 -1.20 1.62; In -1.37 0.41 -3.05; In -1.62 2.81 -1.05", "imaginary_wavenumber_cm⁻¹": 113}, "end": {"it_is": "a fluoride ion", "its_anions": [{"atom": "F", "its_metals_(and_how_many_O_each_has)": "In at 2.13 Å (5 O), In at 2.16 Å (5 O), In at 2.61 Å (6 O)", "Bader_charge_e": -0.78}]}, "end_over_the_start_eV": {"r²SCAN": 0.78, "HSE06": 0.78, "DD-PBE0": 0.78, "HISS": 0.79, "HSE06, relaxed": 0.79}, "barrier_eV": {"r²SCAN": 1.02, "HSE06": 1.1, "DD-PBE0": 1.09, "HISS": 1.2, "HSE06, relaxed": 1.13}, "barrier's_range_across_methods": {"eV": 0.18, "percent_of_their_mean": 16}, "zero-point_change_eV": -0.03, "rates": {"100 °C": {"prefactor_THz": 20.0, "log10_of_the_rate_per_second": {"r²SCAN": -0.5, "HSE06": -1.5, "DD-PBE0": -1.5, "HISS": -2.9, "HSE06, relaxed": -2.0}, "range_in_decades": 2.4}, "250 °C": {"prefactor_THz": 19.0, "log10_of_the_rate_per_second": {"r²SCAN": 3.4, "HSE06": 2.7, "DD-PBE0": 2.7, "HISS": 1.7, "HSE06, relaxed": 2.4}, "range_in_decades": 1.7}, "400 °C": {"prefactor_THz": 18.0, "log10_of_the_rate_per_second": {"r²SCAN": 5.6, "HSE06": 5.0, "DD-PBE0": 5.1, "HISS": 4.3, "HSE06, relaxed": 4.8}, "range_in_decades": 1.3}}}], "barriers_of_the_other_hops_that_were_found,_in_r²SCAN_at_the_lower_cutoff_eV": [1.64, 1.68, 1.73, 2.27, 2.47], "notes": ["r²SCAN's search also met a minimum 0.24 eV under the start, with the defect 4.8 Å away and 4 of the atoms moved by over 0.5 Å."]}], "note_on_the_runs": "A run of rough relaxations has up to four, with the time of all and the steps of the longest.", "run_times": ["rough r²SCAN relaxations of a search, in our DFT code, 6 runs (181 atoms): 479 to 3,391 s each on 4 vCPUs (AMD EPYC, Intel Xeon).", "rough r²SCAN bands, with their saddles and descents, in our DFT code, 29 runs (181 atoms): 447 to 7,464 s each on 4 vCPUs (AMD EPYC, Intel Xeon).", "r²SCAN saddle search and single point, in our DFT code, 2 runs (181 atoms): 320 to 443 s each on 8 vCPUs (Intel Xeon).", "single points in HSE06, DD-PBE0, HISS, with the search for lower states, in our DFT code, 2 runs (181 atoms): 885 to 1,011 s each on 16 vCPUs (AMD EPYC, Intel Xeon).", "HSE06 saddle search and single point, in our DFT code (181 atoms): 1,121 s on 16 vCPUs (Intel Xeon).", "r²SCAN relaxation and single point, in our DFT code, 2 runs (181 atoms): 259 to 305 s each on 8 vCPUs (Intel Xeon).", "HSE06 relaxation and single point, in our DFT code (181 atoms): 1,393 s on 16 vCPUs (Intel Xeon).", "the whole cell's rough r²SCAN force constants, by finite differences, in our DFT code, 3 runs (181 atoms): 19,493 to 21,811 s each on 4 vCPUs (AMD EPYC).", "single points in HSE06, DD-PBE0, HISS, with the search for lower states, in our DFT code, 2 runs (181 atoms): 63 to 71 s each on one H100.", "HSE06 saddle search and single point, in our DFT code (181 atoms): 41 s on one H100.", "HSE06 relaxation and single point, in our DFT code (181 atoms): 22 s on one H100."]}